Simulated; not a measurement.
{"film": "amorphous In–Ga–Zn oxide (In:Ga:Zn = 4:2:3)", "defect": "one H in an oxygen vacancy", "series": "Single H atoms in oxygen vacancies in amorphous In–Ga–Zn oxide (In:Ga:Zn = 4:2:3), from site to site", "method": "Plane-wave PAW DFT in our DFT code, at the one k-point (¼, ¼, ¼) and at the film's own fixed lattice. r²SCAN found the structures, with the middle of a smooth cutoff at 330 eV in the searches and then at 540 eV. HSE06, DD-PBE0 and HISS are single points at those structures, at 510 eV. DD-PBE0 has 1/ε∞ = 0.267 of exact exchange, by the film's calculated ε∞, and HISS is a double range-separated hybrid. An even number of electrons was relaxed without spin, and then tested for a lower magnetic state in r²SCAN, but in the hybrids only at saddles with a narrow gap. \"HSE06, relaxed\" is no single point, but has each structure converged again in HSE06. At each charge DFT relaxed starting structures about the site, and for a full shell that stayed there a learned potential proposed more. The lowest form at the site was taken, which needn't be the lowest in the cell. Where hops were searched, it then settled, step by step, into any lower minimum that it reaches with its electrons kept, either over less than 0.2 eV or, if that minimum is no hop away, by a way no higher than its lowest hop. Values are for the settled form unless they say otherwise. Only forms with the H on metal were searched, and a hydroxyl beside trapped electrons may lie lower. Further electrons count as the defect's if a metal within 4.2 Å of the H has a good share of them, so their trap may be a new bond beside it. Some starts at −1 moved metals or an O by 1 to 3 Å to make room for one, and how fast such a form arises is unknown. The learned potential followed up only the first round of those starts, and only where that gave a new or lower form. A hop moves an O or H by over 1.5 Å to another site, or changes what an H is bonded to. It keeps any trapped electrons at every minimum and saddle on its way, and in r²SCAN has a barrier back of at least 0.15 eV. Its barrier is r²SCAN's highest saddle over the start, with no zero-point energy or correction for images. Where it has several, those within 0.1 eV of that one were tested too, and some lower ones, as where its prefactor is large. Its rate adds the waiting time over any of them that lengthens the wait by a quarter or more in some method. An untested one may still be the slowest. A rate is along that one way, and counts no time in any minimum but the start. A hop's end may fall further. A single hop may be undone, so these aren't the activation energies of diffusion. Climbing-image nudged elastic bands (NEBs) ran towards the likeliest neighbouring minima. A saddle was sought at each hump, and any that converged was relaxed down both sides, until saddles, or NEBs with no hump, joined the two ends, or a few rounds had run. The lowest hops found are given, with each sort of end in turn. Rates are from harmonic transition-state theory with quantum modes and no thermal expansion, times Skodje and Truhlar's tunnelling factor for a parabolic barrier. A prefactor is one saddle's rate divided by exp(−barrier/kT), so it includes the zero-point energy, which the barrier leaves out. Every method's rate has r²SCAN's prefactor, in which any other mode within 15 cm⁻¹ of zero counts as 15. The modes are the whole cell's, at the lower cutoff. Structures and charges are r²SCAN's. In, Ga and Zn count as bonded to O within 2.65, 2.35 and 2.5 Å, and to H within 2.45, 2.2 and 2.25. A bond to O is broken or made if it passes that by 0.15 Å on both sides. Coordinates are in Å from the O, the vacant site, the H or the middle of two H.", "film's_making": "The film is modelled by 6 cubic, periodic and stoichiometric cells of 168 atoms, with no surface and no hydrogen of their own. A learned potential cooled each from a melt, at 10 K/ps from 1,900 to 700 K, at no pressure. 2 more of this film's cells were dropped for beginning to crystallise. r²SCAN relaxed the cells to zero pressure, though a cube keeps a shear stress of about 1 GPa, and aged them: it put a vacancy (neutral, and +2) or a proton at each O, or a hydride beside each metal atom, relaxed, undid that and relaxed again, and kept any form that was over 0.04 eV lower with no O–O or metal–metal bond. A wider search can still find lower ones. A sputtered or ALD film isn't made so, and its structure may differ.", "known_errors": "At 34 sites r²SCAN's search was repeated with twice the effort and another seed. Of their 50 lowest barriers, 37 stayed within 0.05 eV. The rest moved by a median of 24%, and three several-fold, mostly as the defect began in another form. At the full cutoff and with opposite finite differences, 12 hops' r²SCAN prefactors moved by 0.08 of a decade (root mean square; 20%), but the harmonic approximation itself wasn't tested. Converged again in cells eight times as large, in r²SCAN at the lower cutoff, 61 barriers moved by 0.10 eV (root mean square; 12% of their mean), and most where the defect rearranges the film widely. Nine more had saddles whose filled level lay over r²SCAN's conduction edge or within 0.3 eV of it, and at least four of those ionised. Even with their electrons kept at the defect, the nine fell by 25% on average (17% in HSE06 at those structures), and two by over 75%. At the same structures, 31 r²SCAN barriers differed in VASP by 0.05 eV (root mean square; 6%). Against the RPA at the same structures, 36 barriers of defects with H were on average 12% lower in r²SCAN, and 7 to 8% in HSE06 and DD-PBE0, while HISS's scattered by 12%. For 24 of bare vacancies, the root mean square difference was 5% in HSE06 and DD-PBE0, 10% in r²SCAN and 14% in HISS.", "lab_check": "We found no measured barrier or rate that is known to be this defect's, so these values are unchecked. Models of films' anneals and transistors' drift that were built on like calculations have missed their tests against measurements.", "cell": {"atoms": "In32 Ga16 Zn24 O96", "side_Å": 12.83, "film's_density_g/cm³": 6.04}, "site": "cell 1, site 120 (InGaZn), an O that was chosen at random, apart from its cell's others", "charges": [{"charge": "+1", "start": {"vacant_O_site_in_the_perfect_film": {"its_metals_(and_how_many_O_each_has)": "Ga at 1.80 Å (4 O), Zn at 1.89 Å (4 O), In at 2.14 Å (5 O)", "Bader_charge_e": -1.31, "electron's_potential_energy_over_the_mean_at_O_eV": -0.11}, "hydrogen_is": "H on metal", "hydrogen": [{"nearest_O_Å": 2.641, "its_metals": "Ga at 1.58 Å (3 O), In at 2.41 Å (5 O)", "Bader_charge_e": -0.41}]}, "search": "62 relaxations at neighbouring places, 44 NEBs and 50 saddles", "hops": [{"hop": "from H on metal to a hydroxyl", "saddles_on_the_way": 2, "H_moves_Å": [1.87], "film's_change": {"furthest_move": "Ga by 0.82 Å", "move_over_0.5_Å": "1 Ga, 1 O and 1 Zn", "bonds_broken": "1 Ga–O and 1 Zn–O", "bonds_made": "1 In–O, 1 Ga–O and 1 Zn–O"}, "saddle": {"its_unstable_mode_moves_most": "H", "hydrogen": [{"nearest_O_Å": 1.419, "next_O_Å": 2.84, "between_those_O_Å": 3.22, "nearest_O's_metals": "Zn at 1.86 Å (3 O), In at 2.14 Å (6 O), In at 2.44 Å (6 O)", "its_metals": "Ga at 1.76 Å (3 O)", "Bader_charge_e": 0.05}], "atoms_within_3.5_Å_of_the_moving_H_xyz": "H 0.00 0.00 0.00; O 0.76 0.57 1.05; Ga -0.67 -0.92 -1.35; Zn -0.14 2.19 1.01; In -0.07 1.78 -2.06; O -0.74 -2.23 1.59; O 0.65 -2.02 -2.00; O 2.16 0.63 -1.90; O 0.99 2.80 -0.56; In 2.43 -1.46 -1.11; In 2.70 1.58 -0.03; O -2.14 -2.05 -1.30; O -0.85 0.18 -3.14; O -2.97 0.71 1.15; O -1.91 2.51 -1.26; In 2.16 0.26 2.65; O 3.37 -0.37 0.61", "imaginary_wavenumber_cm⁻¹": 1118}, "end": {"hydrogen_is": "a hydroxyl", "hydrogen": [{"nearest_O_Å": 0.977, "next_O_Å": 1.93, "between_those_O_Å": 2.84, "nearest_O's_metals": "Zn at 1.90 Å (3 O), In at 2.14 Å (6 O)", "Bader_charge_e": 0.61}], "trapped_electrons": {"of_the_highest_filled_level": "Ga with 3 O has 27% (and gains 0.82 e), In with 4 O has 9% (and gains 0.28 e)", "closest_of_those_metals": "Ga–In at 2.66 Å, against 3.39 in the perfect film"}}, "end_over_the_start_eV": {"r²SCAN": -0.28, "HSE06": -0.31, "DD-PBE0": -0.28, "HISS": -0.08, "HSE06, relaxed": -0.31}, "barrier_eV": {"r²SCAN": 0.71, "HSE06": 0.81, "DD-PBE0": 0.84, "HISS": 1.07, "HSE06, relaxed": 0.81}, "barrier's_range_across_methods": {"eV": 0.36, "percent_of_their_mean": 42}, "zero-point_change_eV": -0.11, "other_saddles_that_slow_it": [{"over_r²SCAN's_highest_eV": {"r²SCAN": -0.18, "HSE06": -0.22, "DD-PBE0": -0.24, "HISS": -0.38}, "imaginary_wavenumber_cm⁻¹": 111, "zero-point_change_eV": -0.03, "prefactor_THz": {"100 °C": 5.2, "250 °C": 4.7, "400 °C": 4.6}}], "rates": {"100 °C": {"prefactor_THz": 300.0, "log10_of_the_rate_per_second": {"r²SCAN": 4.8, "HSE06": 3.6, "DD-PBE0": 3.1, "HISS": 0.1, "HSE06, relaxed": 3.5}, "range_in_decades": 4.7, "H's_rate_over_D's": 3.0}, "250 °C": {"prefactor_THz": 95.0, "log10_of_the_rate_per_second": {"r²SCAN": 7.0, "HSE06": 6.2, "DD-PBE0": 5.9, "HISS": 3.7, "HSE06, relaxed": 6.1}, "range_in_decades": 3.3, "H's_rate_over_D's": 1.9}, "400 °C": {"prefactor_THz": 59.0, "log10_of_the_rate_per_second": {"r²SCAN": 8.3, "HSE06": 7.6, "DD-PBE0": 7.4, "HISS": 5.8, "HSE06, relaxed": 7.6}, "range_in_decades": 2.5, "H's_rate_over_D's": 1.5}}, "notes": ["Its rates, and H's over D's (in r²SCAN), count the other saddle given too, while the barrier and the prefactor beside them are those of r²SCAN's highest alone. A height over it is from single points at both saddles, as the search left them, with spin tested only at a narrow gap. Relaxed HSE06 takes HSE06's."]}, {"hop": "from H on metal to a hydroxyl", "saddles_on_the_way": 3, "H_moves_Å": [2.23], "film's_change": {"furthest_move": "Ga by 0.92 Å", "move_over_0.5_Å": "1 Ga, 1 In, 4 O and 3 Zn", "bonds_broken": "2 In–O, 1 Ga–O and 2 Zn–O", "bonds_made": "2 In–O, 2 Ga–O and 2 Zn–O"}, "saddle": {"its_unstable_mode_moves_most": "H", "hydrogen": [{"nearest_O_Å": 1.419, "next_O_Å": 2.68, "between_those_O_Å": 3.24, "nearest_O's_metals": "Ga at 1.92 Å (4 O), Zn at 2.01 Å (4 O), Zn at 2.04 Å (4 O)", "its_metals": "Ga at 1.74 Å (3 O)", "Bader_charge_e": 0.03}], "atoms_within_3.5_Å_of_the_moving_H_xyz": "H 0.00 0.00 0.00; O -1.18 0.45 0.65; Ga 0.88 -1.25 -0.83; Ga -1.62 1.32 -1.01; Zn 1.53 1.61 0.73; O 1.75 0.20 2.02; O 1.13 -2.36 0.81; O -0.55 -2.31 -1.49; O -0.27 2.26 -1.78; Zn -2.30 -1.00 1.47; Zn -1.03 1.82 2.15; O -2.08 0.03 -2.24; O 0.27 2.93 1.19; In 1.57 1.41 -2.46; Ga 0.80 -1.77 2.66; O -1.01 -2.04 2.48; In -0.76 -3.37 0.38; O 2.17 -1.94 -1.91", "imaginary_wavenumber_cm⁻¹": 1122}, "end": {"hydrogen_is": "a hydroxyl", "hydrogen": [{"nearest_O_Å": 0.976, "next_O_Å": 2.43, "between_those_O_Å": 3.23, "nearest_O's_metals": "Ga at 2.01 Å (4 O), Zn at 2.08 Å (4 O), Zn at 2.13 Å (4 O)", "Bader_charge_e": 0.57}], "trapped_electrons": {"of_the_highest_filled_level": "Ga with 3 O has 27% (and gains 0.87 e), In with 4 O has 9% (and gains 0.25 e)", "closest_of_those_metals": "Ga–In at 2.85 Å, against 3.39 in the perfect film"}}, "end_over_the_start_eV": {"r²SCAN": 0.17, "HSE06": 0.2, "DD-PBE0": 0.24, "HISS": 0.6, "HSE06, relaxed": 0.2}, "barrier_eV": {"r²SCAN": 0.94, "HSE06": 1.13, "DD-PBE0": 1.19, "HISS": 1.62, "HSE06, relaxed": 1.11}, "barrier's_range_across_methods": {"eV": 0.67, "percent_of_their_mean": 56}, "zero-point_change_eV": -0.16, "rates": {"100 °C": {"prefactor_THz": 20000.0, "log10_of_the_rate_per_second": {"r²SCAN": 3.6, "HSE06": 1.0, "DD-PBE0": 0.2, "HISS": -5.6, "HSE06, relaxed": 1.3}, "range_in_decades": 9.1, "H's_rate_over_D's": 3.1}, "250 °C": {"prefactor_THz": 5300.0, "log10_of_the_rate_per_second": {"r²SCAN": 6.6, "HSE06": 4.8, "DD-PBE0": 4.2, "HISS": 0.1, "HSE06, relaxed": 5.1}, "range_in_decades": 6.5, "H's_rate_over_D's": 2.1}, "400 °C": {"prefactor_THz": 3100.0, "log10_of_the_rate_per_second": {"r²SCAN": 8.4, "HSE06": 7.0, "DD-PBE0": 6.6, "HISS": 3.4, "HSE06, relaxed": 7.2}, "range_in_decades": 5.1, "H's_rate_over_D's": 1.8}}, "notes": ["Its prefactor is unusually large, as the modes are much softer at the saddle. The harmonic rate may be too high, or another of its saddles may limit it."]}, {"hop": "from H on metal to a hydroxyl", "saddles_on_the_way": 2, "H_moves_Å": [1.28], "film's_change": {"furthest_move": "Ga by 1.03 Å", "move_over_0.5_Å": "1 Ga, 2 O, 1 In and 1 Zn", "bonds_broken": "3 In–O, 1 Ga–O and 2 Zn–O", "bonds_made": "1 In–O, 2 Ga–O and 1 Zn–O"}, "saddle": {"its_unstable_mode_moves_most": "H", "hydrogen": [{"nearest_O_Å": 1.279, "next_O_Å": 2.73, "between_those_O_Å": 2.92, "nearest_O's_metals": "Ga at 1.87 Å (4 O), Zn at 2.17 Å (4 O), In at 2.21 Å (5 O)", "Bader_charge_e": 0.09}], "atoms_within_3.5_Å_of_the_moving_H_xyz": "H 0.00 0.00 0.00; O -0.38 1.19 -0.29; Ga 0.40 -1.71 0.15; Zn 0.85 1.35 1.49; Ga -2.16 0.80 0.16; In 1.37 0.96 -1.62; O -2.01 0.05 1.85; O 0.48 -0.50 -2.78; O -2.66 -0.33 -1.21; O -1.11 -2.69 -0.51; O 2.17 2.01 0.07; O 1.35 0.05 2.81; O 1.65 -2.51 -0.95; O 0.50 -2.75 1.85; O -0.37 2.61 2.18", "imaginary_wavenumber_cm⁻¹": 1092}, "end": {"hydrogen_is": "a hydroxyl", "hydrogen": [{"nearest_O_Å": 1.016, "next_O_Å": 2.73, "between_those_O_Å": 2.93, "nearest_O's_metals": "Ga at 1.90 Å (4 O), Zn at 2.30 Å (4 O), In at 2.34 Å (5 O)", "Bader_charge_e": 0.43}], "trapped_electrons": {"of_the_highest_filled_level": "Ga with 3 O has 24% (and gains 0.83 e)"}}, "end_over_the_start_eV": {"r²SCAN": 1.12, "HSE06": 1.22, "DD-PBE0": 1.28, "HISS": 1.68, "HSE06, relaxed": 1.2}, "barrier_eV": {"r²SCAN": 1.28, "HSE06": 1.44, "DD-PBE0": 1.5, "HISS": 1.87, "HSE06, relaxed": 1.44}, "barrier's_range_across_methods": {"eV": 0.6, "percent_of_their_mean": 40}, "zero-point_change_eV": -0.15, "rates": {"100 °C": {"prefactor_THz": 2800.0, "log10_of_the_rate_per_second": {"r²SCAN": -1.8, "HSE06": -4.0, "DD-PBE0": -4.8, "HISS": -9.9, "HSE06, relaxed": -4.0}, "range_in_decades": 8.1, "H's_rate_over_D's": 1.8}, "250 °C": {"prefactor_THz": 1300.0, "log10_of_the_rate_per_second": {"r²SCAN": 2.8, "HSE06": 1.2, "DD-PBE0": 0.7, "HISS": -2.9, "HSE06, relaxed": 1.2}, "range_in_decades": 5.8, "H's_rate_over_D's": 1.7}, "400 °C": {"prefactor_THz": 960.0, "log10_of_the_rate_per_second": {"r²SCAN": 5.4, "HSE06": 4.2, "DD-PBE0": 3.8, "HISS": 0.9, "HSE06, relaxed": 4.2}, "range_in_decades": 4.5, "H's_rate_over_D's": 1.6}}}]}], "note_on_the_runs": "A run of rough relaxations has up to four, with the time of all and the steps of the longest.", "run_times": ["rough r²SCAN relaxations of a search, in our DFT code, 22 runs (168 atoms): 304 to 627 s each on 8 vCPUs (AMD EPYC).", "rough r²SCAN bands, with their saddles and descents, in our DFT code, 44 runs (168 atoms): 144 to 1,805 s each on 8 vCPUs (AMD EPYC).", "r²SCAN saddle search and single point, in our DFT code, 3 runs (168 atoms): 189 to 260 s each on 8 vCPUs (AMD EPYC).", "single points in HSE06, DD-PBE0, HISS, with the search for lower states, in our DFT code, 6 runs (168 atoms): 43 to 123 s each on one H200.", "HSE06 saddle search and single point, in our DFT code, 3 runs (168 atoms): 29 to 39 s each on one H200.", "r²SCAN relaxation and single point, in our DFT code, 3 runs (168 atoms): 216 to 286 s each on 8 vCPUs (AMD EPYC).", "HSE06 relaxation and single point, in our DFT code, 3 runs (168 atoms): 30 to 33 s each on one H200.", "the whole cell's rough r²SCAN force constants, by finite differences, in our DFT code, 4 runs (168 atoms): 177 to 220 s each on one H200.", "the whole cell's rough r²SCAN force constants, by finite differences, in our DFT code (168 atoms): 206 s on one H100.", "single points in r²SCAN, HSE06, DD-PBE0, HISS, with the search for lower states, in our DFT code, 2 runs (168 atoms): 43 to 63 s each on one H100."]}